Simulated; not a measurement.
{"formula": "FrFe2Te3", "space_group": "Cmcm", "property": "effective masses", "method": {"name": "r²SCAN+rVV10 without spin–orbit coupling or phonons, as the bare bands' conductivity masses, averaged over each edge's carriers at 300 K", "program": "The DFT code and BoltzTraP2 26.3.1", "known_error": "We have no test on magnets, whose masses depend strongly on the functional."}, "notes": ["A carrier's mass is the harmonic mean over directions.", "The distance to the next band is the least at one k-point, among the states within 0.1 eV of the edge.", "The masses are averaged over magnetic domains.", "Spin–orbit coupling on its heavy atoms can change the masses markedly.", "The moments are held in their order, which a real crystal may have lost at 300 K. Another order, even of nearly the same energy, can halve or double a heavy mass.", "The remaining notes are on the crystal's structure and ground state.", "Nearly all the compounds of Fr from which the hull is built are copies of like elements' compounds, so a missing competing phase is likelier than usual.", "r²SCAN's large moments can open a gap in a chalcogenide or pnictide of Fe, Co or Ni that is really a metal, as FeSe is, though a real gap may also be over twice as wide.", "r²SCAN+rVV10 can choose the wrong magnetic order, or give one to a crystal that really has none."], "values": {"electron_mass_mₑ": 2.7, "electron_masses_by_direction_mₑ": {"along c": 2.0, "along b": 2.9, "along a": 3.8}, "electron_density_of_states_mass_mₑ": 5.8, "effective_density_of_conduction_states_at_300_K_per_cm3": 3.5e+20, "distance_to_the_next_conduction_band_of_its_spin_eV": 0.0, "hole_mass_mₑ": 1.2, "hole_masses_by_direction_mₑ": {"along c": 0.98, "along a": 1.2, "along b": 1.9}, "hole_density_of_states_mass_mₑ": 1.9, "effective_density_of_valence_states_at_300_K_per_cm3": 6.3e+19, "distance_to_the_next_valence_band_of_its_spin_eV": 0.0}, "structure": {"cell": {"a": 10.445, "b": 12.636, "c": 6.082}, "sites": [["Fr", "4c", 0, 0.1534, 0.25], ["Fe", "8e", 0.37, 0, 0], ["Te", "4c", 0, 0.63, 0.25], ["Te", "8g", 0.2344, 0.8832, 0.25]], "relaxed_in": "r²SCAN+rVV10", "starting_structure": "a guess, made by putting other elements into another crystal's structure, with its cell estimated from like compounds, by learned potentials and a fit to DFT's volumes"}, "ground_state": {"method": "r²SCAN+rVV10", "program": "dft", "energy_above_hull_meV_per_atom": 0, "magnetic_order": "antiferromagnetic"}, "notes_on_the_results": {"notes": ["The magnetic cell is twice as large as the crystal's primitive cell. That folds the bands, so the next band can be the same one, brought from another wavevector."]}, "run_times": {"this_property": ["r²SCAN+rVV10 single point with band energies, 9 runs (24 atoms, 50 k-points, spin-polarised): from 69 s (bands at 26 k-points) to 12 min (bands at 160 k-points) on 16 vCPUs, summing to 61 min.", "BoltzTraP2, band interpolation and Boltzmann transport (24 atoms, 36 bands, 541 irreducible k-points): 21 s on 4 vCPUs (AMD EPYC).", "Together these used 16 vCPU-hours."]}}